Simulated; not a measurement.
{"reaction": "RhCl(CO)2 + CH3OH → RhH(CH3O)Cl(CO)2", "what": "Oxidative addition in the gas: the metal inserts into the O–H bond of CH3OH.", "about": "One reaction of two uncharged molecules in the gas. The first is a precursor for atomic layer or chemical vapour deposition, a fragment of one or the product of its earlier exchanges, and the other a co-reactant, etchant, by-product or radical that it may meet. Such reactions run where doses overlap, and are only analogues of those on a surface. The reaction was listed by rule, so the same pair may react faster in another way, and its molecules may never have been made. Each is taken as a monomer, though some, such as BH3 and many of Al's, dimerise. Formulas show which atoms are joined, and no multiple bonds.", "method": {"program": "PySCF 2.15.1, in Gaussian basis sets with density fitting. Elements beyond Kr have scalar-relativistic core potentials, and lighter ones no relativity.", "search": "The learned potential OrbMol-v2 searched each molecule's shapes, conformers and spins. It sought the path from random guesses with the bonds half made, and by drawing the free molecules together, and followed each saddle down on both sides. Isomers of one complex are taken to interconvert freely.", "structures": "The lowest few forms of each molecule and the lowest path's saddles were relaxed in ωB97X-D3(BJ), in def2-TZVP with def2-SVP on C and H. So were that path's intermediates, and the reactants' complex and the deepest one where the potential binds them by over 34 kJ/mol, in one whole spin. That functional also gave the harmonic vibrations (by finite differences), the dipoles, the Mayer bond orders and the Hirshfeld charges, whose free atoms are spherical, spin-restricted Hartree–Fock ones.", "energies": "Single points on those structures in def2-TZVPD, with no counterpoise correction. ωB97M-V is the main method, and each molecule has the spin that is lowest in it. Open shells are unrestricted, and so is a singlet saddle, pair's complex or molecule with a partly filled d shell, where ωB97X-D3(BJ) finds that lower. Those states were tested for stability only in that functional, from which the others start. The d⁰ molecules of Cr, Ru and Os were tested too, unless a doubt says otherwise, but are taken as open shells only where all four functionals prefer that by 8 kJ/mol or more, since exact exchange favours it. Other singlet molecules are restricted and untested. r²SCAN has no exact exchange, and usually puts barriers too low. Spin–orbit coupling is left out, but for the levels of free O, OH and halogen atoms, which are from separate first-order PBE0 runs in our DFT code.", "CCSD(T)": "On restricted Hartree–Fock orbitals with a frozen core, in def2-TZVPP, plus MP2's change on going to def2-QZVPP. It isn't extrapolated to a complete basis. Transition metals' outer s and p shells, and the d shells of Ga to Br and In to I, are correlated in these valence bases with no counterpoise correction, which overbinds their saddles and complexes (by up to 26 kJ/mol, or 39%, in a few tests in MP2).", "thermal_terms": "Ideal gases at 1 bar, of rigid rotors with unscaled harmonic vibrations, each in one conformer. The entropy of modes under about 100 cm⁻¹ is damped by Grimme's formula. All the methods share these terms.", "rates": "Transition-state theory from the free reactants over each saddle, with Eckart's tunnelling. That is in series with their meeting, as hard spheres 5 Å across, and with the products' parting, by detailed balance with such a meeting (or for a single product, with its falling apart at kT/h). They're forward rates, in the limit of high pressure, with any complex in a steady state. An error of 10 kJ/mol changes one eightfold at 300 °C. The shared entropies' error can be tenfold too, and isn't in the spread."}, "known_errors": ["Against measurements on small molecules, ωB97M-V missed three of our five marks. Its reaction enthalpies are off by 7 kJ/mol on average (8%) in 27 cases with no transition metal, which passed, and by 20 (24%) in 14 with one, which missed. Its 16 rates of abstraction are off threefold on average, which passed. Its 12 other rates are off twentyfold, and their changes between like cases by 106%, which missed. The worst are its only two of transition metals: Ti(NMe2)4 with NH3 is ten million times too slow, for no known reason, and Fe(CO)4 with H2, which changes spin, 20,000 times too fast. Its 20 activation energies are off by 7 kJ/mol (42%), which missed. In that order CCSD(T), which lacks that Ti case, is off by 6%, 16%, elevenfold, eightfold and 21%. Four more cases have no calculated rate. Nearly all the rates are of silanes and germanes, and none is of Mo, W, Ru, Rh or Ir, nor of an exchange between centres, a silylation, an addition to an oxo or a transfer of O.", "In 47 random cases with a rate, most of them small, a separate search from other random starts gave one over ten times higher in 1 (2%), by 300,000 times, and over ten times lower in 2.", "DFT refines only the potential's lowest saddle for a stage, unless that fails. "], "molecules": {"RhCl(CO)2": {"spin": "singlet", "charges_e": ["Rh +0.27"], "dipole_D": 3.4, "symmetry_number": 1}, "CH3OH": {"spin": "singlet", "reacting_bonds": ["O–H 0.96 Å, order 0.98"], "charges_e": ["O -0.26"], "dipole_D": 1.78, "symmetry_number": 1}, "RhH(CH3O)Cl(CO)2": {"spin": "singlet", "reacting_bonds": ["Rh–O 1.93 Å, order 0.75", "Rh–H 1.50 Å, order 0.93"], "charges_e": ["Rh +0.40"], "dipole_D": 3.94, "symmetry_number": 1}}, "the_parted_bond_in_the_product": "O–H 2.71 Å, order 0.03", "reaction_enthalpy_at_298_K_kJ_mol": {"ωB97M-V": 34.4, "PW6B95-D3(BJ)": 41.6, "PBE0-D3(BJ)": 38.7, "r²SCAN-D4": 6.5, "CCSD(T)": 30.3, "range": "35.1 kJ/mol, 116% of their mean size", "signs": "agree"}, "of_which_zero_point_kJ_mol": -1.6, "reaction_entropy_at_298_K_J_mol_K": -167.5, "ωB97M-V_reaction_free_energy_at_1_bar_kJ_mol": {"100 °C": 97.1, "200 °C": 114.0, "300 °C": 130.6, "400 °C": 147.0}, "paths": [{"whole_spin": "singlet", "tries": 256, "path": "The lowest found. A lower one may exist.", "stages": [{"saddle_between": "the reactants' complex and the product, by descents in DFT", "imaginary_mode_cm-1": "1003i", "enthalpy_over_the_free_reactants_at_298_K_kJ_mol": {"ωB97M-V": 74.8, "PW6B95-D3(BJ)": 77.3, "PBE0-D3(BJ)": 73.4, "r²SCAN-D4": 41.2, "CCSD(T)": 65.2, "range": "36.1 kJ/mol, 54% of their mean size", "signs": "agree"}, "of_which_zero_point_kJ_mol": -5.7, "entropy_at_298_K_J_mol_K": -171.9, "parting": ["O–H 1.63 Å, order 0.24"], "forming": ["Rh–O 2.00 Å, order 0.57", "Rh–H 1.54 Å, order 0.73"], "charge_on_the_first_reactants_atoms_e": 0.16, "structure_Å": "Rh 0.00 0.00 0.00; C -0.07 1.88 0.32; O -0.14 2.99 0.51; C 1.44 0.07 -1.26; O 2.24 0.07 -2.06; Cl 0.14 -2.27 -0.26; C -2.40 -1.27 1.25; H -1.81 -1.90 1.93; H -3.36 -1.02 1.73; H -2.61 -1.87 0.34; O -1.75 -0.05 0.95; H -1.40 0.18 -0.62"}], "lowest_complexes_found": [{"what": "the reactants' complex", "enthalpy_over_the_free_reactants_at_298_K_kJ_mol": {"ωB97M-V": -118.3, "PW6B95-D3(BJ)": -110.7, "PBE0-D3(BJ)": -113.2, "r²SCAN-D4": -120.3, "range": "9.6 kJ/mol, 8% of their mean size", "signs": "agree"}, "entropy_at_298_K_J_mol_K": -162.0, "parting": ["O–H 0.98 Å, order 0.90"], "forming": ["Rh–O 2.14 Å, order 0.32", "Rh–H 2.44 Å, order 0.00"], "charge_on_the_first_reactants_atoms_e": -0.16}]}], "rates": {"°C": [100, 200, 300, 400], "log10_rate_constant_cm3_per_molecule_and_s": {"ωB97M-V": [-25.6, -23.3, -21.7, -20.6], "PW6B95-D3(BJ)": [-25.9, -23.6, -22.0, -20.8], "PBE0-D3(BJ)": [-25.4, -23.1, -21.6, -20.5], "r²SCAN-D4": [-20.9, -19.6, -18.7, -18.0], "CCSD(T)": [-24.2, -22.2, -20.9, -19.9], "range": [5.0, 4.0, 3.3, 2.8]}, "ωB97M-V_log10_chance_per_collision": [-16.2, -14.0, -12.5, -11.4], "ωB97M-V_limited_at_300_°C_by": "a saddle", "ωB97M-V_tunnelling_factor_at_the_highest_saddle": [2.0, 1.5, 1.3, 1.2]}, "doubts": ["A single product has to lose its energy in collisions, so at a reactor's low pressure the rate can be far lower, or the product may fall apart in another way."], "run_times": ["search over shapes, conformers and spins, with the learned potential OrbMol-v2, 3 runs (6 to 12 atoms): 12 to 55 s each on 4 vCPUs (AMD EPYC, Intel Xeon).", "ωB97X-D3(BJ) relaxations and vibrations, and single points in four functionals, in PySCF (6 atoms): 1,873 s on 16 vCPUs (AMD EPYC).", "ωB97X-D3(BJ) relaxations and vibrations, and single points in four functionals, in PySCF (6 atoms): 31 s on 4 vCPUs (AMD EPYC).", "ωB97X-D3(BJ) relaxations and vibrations, and single points in four functionals, in PySCF (12 atoms): 1,746 s on 8 vCPUs (AMD EPYC).", "search for a reaction's path, with the learned potential OrbMol-v2, 3 runs (12 atoms): 121 to 429 s each on 16 vCPUs (AMD EPYC, Intel Xeon).", "ωB97X-D3(BJ) saddle search and vibrations, and single points in four functionals, in PySCF (12 atoms): 1,221 s on 8 vCPUs (AMD EPYC).", "ωB97X-D3(BJ) relaxation of a complex, its vibrations, and single points in four functionals, in PySCF (12 atoms): 654 s on 8 vCPUs (AMD EPYC).", "CCSD(T) in a triple-zeta basis, and MP2 in that and a quadruple-zeta one, in PySCF, 2 runs (12 atoms): 2,103 to 2,213 s each on 16 vCPUs (AMD EPYC).", "CCSD(T) in a triple-zeta basis, and MP2 in that and a quadruple-zeta one, in PySCF (6 atoms): 564 s on 8 vCPUs (AMD EPYC).", "CCSD(T) in a triple-zeta basis, and MP2 in that and a quadruple-zeta one, in PySCF (6 atoms): 21 s on 4 vCPUs (AMD EPYC)."]}